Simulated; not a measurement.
{"material": "Ibam Ba₂ZnSb₂(010) on I4/mmm Rb₂CaH₄(001)", "family": "junctions of semiconductors and insulators", "design": {"substrate": "Rb2CaH4", "film": "Ba2ZnSb2", "fit": 1}, "method": "One abrupt interface between two stoichiometric slabs in vacuum, at 0 K, with the film strained to the substrate. Indices are on the axes of each space group's standard setting. Each crystal was relaxed beforehand in r²SCAN+rVV10 in VASP. The learned potential PET-MAD ranked its faces and endings, and with D3 chose the arrangement, and but for magnetic metals and some other magnets set the film's thinning and inner displacements and each slab's far face, which DFT holds as they are. r²SCAN+rVV10 in our DFT code (PAW, 480 eV, dipole correction) relaxed up to 6 Å on each side of the interface, and the same atoms of each slab alone, for up to three pairs of endings. The values are those of the pair with the highest work of separation less the cost of its two cuts, which is the potential's less what the bare slabs gain in DFT. Band edges are those of the unstrained bulk crystals in HSE06, plus any spin–orbit shift from r²SCAN in VASP, lined up by the atoms' potentials in each slab's middle, and followed to the interface along any field there.", "check_against_measurements": {"summary": "The valence offsets were compared with published measurements on 103 pairs, whatever face was measured, and the conduction offsets on 40, many of them derived from measured gaps. They were 0.91 and 0.93 eV off (root mean square). Half of the valence offsets were within 0.38 eV, but 19 missed by over 1 eV, and the worst by 3.9 eV. Sorted afterwards, those with a face that is said to be made neutral by a partly filled plane, or with a warning of a field, did no better than predicting no change, and those with a gap of over 6 eV were about 1.2 eV off. The work and the dipole are unchecked. About a fifth of the library was added after this comparison: most of its magnets, ordered alloys and semimetals, every crystal of over 24 atoms, and those with Pr, Nd or a noble gas.", "properties": {"valence offset": {"bar": "missed, with a mean error in a change of 0.92 eV, against a bar of 0.35 and 1.76 for predicting no change", "least_change_taken_as_resolved": "0.95 eV"}, "conduction offset": {"bar": "missed, with a mean error in a change of 0.70 eV, against a bar of 0.35 and 1.42 for predicting no change", "least_change_taken_as_resolved": "0.95 eV"}}}, "known_limit": "Our DFT code often warns that a k-mesh, which is shifted off Γ, lacks the crystal's symmetry. For 107 bulk crystals with that warning, the HSE06 gaps were within 0.1 eV of VASP's. Its effect on the slabs is untested.", "warnings": ["Nothing tests how far the two crystals would react in time, or whether this interface could be grown. Other faces, endings or oxygen contents can give very different values."], "substrate": {"formula": "Rb2CaH4", "space_group": "I4/mmm", "lattice_lengths_A": [4.459, 4.459, 14.713], "face": "(001)", "cells_in_the_ending": 1, "outer_planes_before_relaxing": "RbH, CaH₂ at 2.3 Å", "on_the_relaxed_bare_face": "each element's outermost atom lies at a depth of 0.0 Å for H, 0.1 Å for Rb and 2.3 Å for Ca", "hse06_gap_eV": 4.43, "r2scan_rvv10_gap_without_spin_orbit_coupling_eV": 3.72, "spin_orbit_coupling_included": true, "bare_ionisation_energy_eV": 4.65, "bare_electron_affinity_eV": 0.22}, "film": {"formula": "Ba2ZnSb2", "space_group": "Ibam", "lattice_lengths_A": [7.205, 14.174, 6.968], "face": "(010)", "cells_in_the_ending": 1, "outer_planes_before_relaxing": "Ba₂, Sb₂ at 0.4 Å, Zn₂ at 1.9 Å", "on_the_relaxed_bare_face": "each element's outermost atom lies at a depth of 0.0 Å for Ba, 0.3 Å for Sb and 1.9 Å for Zn", "note": "The lattice lengths are the unstrained crystal's, and the bare levels the strained film's.", "hse06_gap_eV": 0.62, "r2scan_rvv10_gap_without_spin_orbit_coupling_eV": 0.56, "spin_orbit_coupling_included": true, "bare_ionisation_energy_eV": 2.95, "bare_electron_affinity_eV": 2.33}, "fit": "2 cells of Ba₂ZnSb₂(010) on 5 of Rb₂CaH₄(001), with [10-1] along [2-10], in 99.4 Å² and 185 atoms; the film is strained by +1.2% and −2.1% in the plane and +0.6% along its normal", "values": {"valence_offset_eV": 2.57, "conduction_offset_eV": -1.25, "work_of_separation_J_per_m2": 0.28, "shortest_distance_across_A": 2.94, "interface_dipole_eV": 0.86, "alignment": "straddling (type I), with the lower conduction edge in Ba₂ZnSb₂ and the higher valence edge in Ba₂ZnSb₂"}, "standard_errors": {}, "definitions": {"valence_offset_eV": "The film's valence edge less the substrate's.", "conduction_offset_eV": "The film's conduction edge less the substrate's.", "work_of_separation_J_per_m2": "The energy to part the interface into two relaxed slabs, with the film still strained.", "shortest_distance_across_A": "The shortest distance between an atom of the substrate and one of the film.", "interface_dipole_eV": "How far joining raises the film's levels against the substrate's, from where a common vacuum level puts them."}, "search": ["the learned potential PET-MAD, with D3's dispersion, relaxed 32 placings, and has a work of separation of 0.32 J/m² for this one", "Rb₂CaH₄ ends, before relaxing and in one cell of its face, in RbH, CaH₂ at 2.3 Å", "Ba₂ZnSb₂ ends, before relaxing and in one cell of its face, in Ba₂, Sb₂ at 0.4 Å, Zn₂ at 1.9 Å"], "other_endings": [], "bonding": "shortest distance across 2.94 Å (Ba–H, the film's atom first); contacts within 1.17 times their covalent radii and 0.7 Å of both atoms' shortest: Ba–Rb 2.0 per nm² at 3.51–3.56 Å, Sb–Rb 7.0 per nm² at 3.61–4.19 Å", "structure": {"cell_A": [[4.459, 8.918, 0.0], [-8.918, 4.459, 0.0], [0.0, 0.0, 60.48]], "symbols": "H Rb Ca H H Rb H H Rb Ca H H Rb H H Rb Ca H H Rb H H Rb Ca H H Rb H H Rb Ca H H Rb H H Rb Ca H H Rb H H Rb Ca H H Rb H H Rb Ca H H Rb H H Rb Ca H H Rb H H Rb Ca H H Rb H H Rb Ca H H Rb H H Rb Ca H H Rb H H Rb Ca H H Rb H H Rb Ca H H Rb H H Rb Ca H H Rb H Ba Ba Sb Sb Zn Zn Sb Sb Ba Ba Ba Ba Sb Sb Zn Zn Sb Sb Ba Ba Ba Ba Sb Sb Zn Zn Sb Sb Ba Ba Ba Ba Sb Sb Zn Zn Sb Sb Ba Ba Ba Ba Sb Sb Zn Zn Sb Sb Ba Ba Ba Ba Sb Sb Zn Zn Sb Sb Ba Ba Ba Ba Sb Sb Zn Zn Sb Sb Ba Ba Ba Ba Sb Sb Zn Zn Sb Sb Ba Ba", "substrate_atoms": 105, "positions_from_the_learned_potential_A": [[-4.46, 4.45, 6.61], [-2.23, 6.68, 6.7], [-0.0, 8.92, 8.9], [-2.23, 8.92, 8.92], [0.0, 6.69, 8.92], [-2.23, 6.69, 11.07], [-0.0, 8.92, 11.2], [-2.23, 6.69, 13.95], [-4.46, 4.46, 14.07], [-2.23, 6.69, 16.25], [-0.0, 6.69, 16.25], [-2.23, 8.92, 16.25], [-0.0, 8.92, 18.43], [-2.23, 6.69, 18.55], [-4.46, 4.46, 21.3], [-2.23, 6.69, 21.43], [-4.42, 4.53, 23.57], [-2.21, 4.47, 23.58], [-4.43, 6.73, 23.62], [-2.05, 6.74, 25.6], [-0.45, 9.17, 25.85], [-4.46, 8.91, 6.61], [-2.23, 11.14, 6.7], [-4.46, 4.46, 8.9], [-6.69, 4.46, 8.92], [-4.46, 2.23, 8.92], [-2.23, 11.15, 11.07], [-4.46, 4.46, 11.2], [-2.23, 11.15, 13.95], [-4.46, 8.92, 14.07], [-2.23, 11.15, 16.25], [-0.0, 11.15, 16.25], [-6.69, 4.46, 16.25], [-4.46, 4.46, 18.43], [-2.23, 11.15, 18.55], [-4.46, 8.92, 21.3], [-2.23, 11.15, 21.43], [-4.36, 8.95, 23.6], [-2.21, 8.83, 23.29], [-4.44, 11.17, 23.57], [-2.2, 11.51, 25.69], [-4.24, 4.71, 25.93], [-4.46, 13.37, 6.61], [-6.69, 6.68, 6.7], [-4.46, 8.92, 8.9], [2.23, 4.46, 8.92], [-4.46, 6.69, 8.92], [-6.69, 6.69, 11.07], [-4.46, 8.92, 11.2], [-6.69, 6.69, 13.95], [-8.92, 4.46, 14.07], [-6.69, 6.69, 16.25], [-4.46, 6.69, 16.25], [2.23, 4.46, 16.25], [-4.46, 8.92, 18.43], [-6.69, 6.69, 18.55], [-8.92, 4.46, 21.3], [-6.69, 6.69, 21.43], [4.37, 8.9, 23.64], [-6.71, 4.56, 23.72], [-0.05, 2.18, 23.55], [-6.46, 6.7, 25.85], [-3.82, 9.07, 25.86], [0.0, 4.45, 6.61], [2.23, 6.68, 6.7], [-0.0, 0.0, 8.9], [2.23, 8.92, 8.92], [-4.46, 11.15, 8.92], [2.23, 6.69, 11.07], [4.46, 8.92, 11.2], [2.23, 6.69, 13.95], [0.0, 4.46, 14.07], [2.23, 6.69, 16.25], [-4.46, 11.15, 16.25], [2.23, 8.92, 16.25], [4.46, 8.92, 18.43], [2.23, 6.69, 18.55], [0.0, 4.46, 21.3], [2.23, 6.69, 21.43], [0.02, 4.36, 23.6], [-6.64, 8.86, 23.72], [0.07, 6.64, 23.7], [2.09, 6.36, 25.77], [3.93, 8.68, 25.99], [0.0, 8.91, 6.61], [-2.23, 2.22, 6.7], [-0.0, 4.46, 8.9], [-2.23, 4.46, 8.92], [0.0, 2.23, 8.92], [-2.23, 2.23, 11.07], [-0.0, 4.46, 11.2], [-2.23, 2.23, 13.95], [0.0, 8.92, 14.07], [-2.23, 2.23, 16.25], [-0.0, 2.23, 16.25], [-2.23, 4.46, 16.25], [-0.0, 4.46, 18.43], [-2.23, 2.23, 18.55], [0.0, 8.92, 21.3], [-2.23, 2.23, 21.43], [-0.05, 8.95, 23.58], [2.16, 8.93, 23.53], [-4.51, 2.3, 23.58], [-2.43, 2.13, 25.65], [0.04, 4.06, 25.95], [-7.14, 4.3, 53.87], [-5.44, 8.59, 53.87], [-2.11, 9.7, 53.51], [2.91, 7.66, 53.51], [-4.06, 10.91, 51.94], [-2.95, 7.57, 51.94], [-4.89, 8.78, 50.43], [-7.69, 4.12, 50.42], [-4.38, 5.23, 50.0], [-1.52, 9.9, 49.99], [-4.86, 8.78, 46.83], [-7.72, 4.11, 46.83], [2.32, 7.47, 46.45], [-1.52, 9.88, 46.45], [-6.29, 6.44, 44.87], [1.51, 5.33, 44.88], [-7.1, 4.3, 43.3], [-5.49, 8.59, 43.3], [-2.15, 9.69, 42.92], [-3.75, 5.44, 42.92], [-7.09, 4.32, 39.7], [-5.49, 8.57, 39.7], [-2.14, 9.7, 39.32], [2.94, 7.65, 39.32], [-4.06, 10.9, 37.73], [-2.95, 7.56, 37.75], [-4.87, 8.76, 36.17], [-7.72, 4.13, 36.17], [-4.38, 5.23, 35.79], [-1.52, 9.89, 35.79], [-4.86, 8.79, 32.6], [-7.71, 4.15, 32.6], [2.33, 7.5, 32.23], [-1.56, 9.89, 32.18], [-6.29, 6.5, 30.64], [1.56, 5.38, 30.66], [-0.36, 6.59, 29.09], [-5.48, 8.63, 29.08], [-2.05, 9.55, 28.59], [-3.8, 5.36, 28.75], [-0.46, 6.53, 53.87], [-3.21, 1.91, 53.87], [0.12, 3.01, 53.51], [-3.78, 5.43, 53.51], [-1.83, 4.22, 51.94], [-0.72, 0.88, 51.94], [-2.66, 2.09, 50.43], [-1.0, 6.35, 50.42], [2.31, 7.46, 50.0], [0.71, 3.21, 49.99], [-2.63, 2.09, 46.83], [-1.03, 6.34, 46.83], [-4.37, 5.24, 46.45], [0.71, 3.19, 46.45], [0.4, 8.67, 44.87], [-5.18, 3.1, 44.88], [-0.41, 6.53, 43.3], [-3.26, 1.9, 43.3], [0.08, 3.0, 42.92], [2.94, 7.67, 42.92], [-0.4, 6.55, 39.7], [-3.26, 1.88, 39.7], [0.09, 3.01, 39.32], [-3.75, 5.42, 39.32], [-1.83, 4.21, 37.73], [-0.72, 0.87, 37.75], [-2.64, 2.07, 36.17], [-1.03, 6.36, 36.17], [2.31, 7.46, 35.79], [0.71, 3.21, 35.79], [-2.64, 2.14, 32.64], [-1.04, 6.35, 32.6], [-4.37, 5.26, 32.21], [0.68, 3.24, 32.19], [0.4, 8.7, 30.7], [-5.21, 3.09, 30.67], [-7.06, 4.35, 29.09], [-3.23, 1.93, 29.18], [0.09, 3.15, 28.73], [3.05, 7.86, 28.86]], "relaxed_positions_A": [[-4.46, 4.45, 6.61], [-2.23, 6.68, 6.7], [-0.0, 8.92, 8.9], [-2.23, 8.92, 8.92], [0.0, 6.69, 8.92], [-2.23, 6.69, 11.07], [0.0, 8.92, 11.2], [-2.23, 6.69, 13.95], [-4.46, 4.46, 14.07], [-2.23, 6.69, 16.25], [0.0, 6.69, 16.25], [-2.23, 8.92, 16.25], [0.0, 8.92, 18.43], [-2.23, 6.69, 18.55], [-4.46, 4.46, 21.3], [-2.23, 6.69, 21.43], [-4.42, 4.53, 23.58], [-2.2, 4.47, 23.56], [-4.43, 6.73, 23.59], [-2.05, 6.74, 25.61], [-0.45, 9.17, 25.82], [-4.46, 8.91, 6.61], [-2.23, 11.14, 6.7], [-4.46, 4.46, 8.9], [-6.69, 4.46, 8.92], [-4.46, 2.23, 8.92], [-2.23, 11.15, 11.07], [-4.46, 4.46, 11.2], [-2.23, 11.15, 13.95], [-4.46, 8.92, 14.07], [-2.23, 11.15, 16.25], [0.0, 11.15, 16.25], [-6.69, 4.46, 16.25], [-4.46, 4.46, 18.43], [-2.23, 11.15, 18.55], [-4.46, 8.92, 21.3], [-2.23, 11.15, 21.43], [-4.36, 8.95, 23.6], [-2.2, 8.83, 23.28], [-4.44, 11.16, 23.54], [-2.21, 11.52, 25.69], [-4.22, 4.73, 25.91], [-4.46, 13.37, 6.61], [-6.69, 6.68, 6.7], [-4.46, 8.92, 8.9], [2.23, 4.46, 8.92], [-4.46, 6.69, 8.92], [-6.69, 6.69, 11.07], [-4.46, 8.92, 11.2], [-6.69, 6.69, 13.95], [-8.92, 4.46, 14.07], [-6.69, 6.69, 16.25], [-4.46, 6.69, 16.25], [2.23, 4.46, 16.25], [-4.46, 8.92, 18.43], [-6.69, 6.69, 18.55], [-8.92, 4.46, 21.3], [-6.69, 6.69, 21.43], [4.36, 8.9, 23.64], [-6.71, 4.56, 23.7], [-0.05, 2.17, 23.52], [-6.46, 6.7, 25.85], [-3.82, 9.09, 25.82], [0.0, 4.45, 6.61], [2.23, 6.68, 6.7], [-0.0, 0.0, 8.9], [2.23, 8.92, 8.92], [-4.46, 11.15, 8.92], [2.23, 6.69, 11.07], [4.46, 8.92, 11.2], [2.23, 6.69, 13.95], [0.0, 4.46, 14.07], [2.23, 6.69, 16.25], [-4.46, 11.15, 16.25], [2.23, 8.92, 16.25], [4.46, 8.92, 18.43], [2.23, 6.69, 18.55], [0.0, 4.46, 21.3], [2.23, 6.69, 21.43], [0.01, 4.36, 23.61], [-6.64, 8.87, 23.69], [0.06, 6.64, 23.69], [2.09, 6.35, 25.77], [3.91, 8.68, 25.96], [0.0, 8.91, 6.61], [-2.23, 2.22, 6.7], [-0.0, 4.46, 8.9], [-2.23, 4.46, 8.92], [0.0, 2.23, 8.92], [-2.23, 2.23, 11.07], [0.0, 4.46, 11.2], [-2.23, 2.23, 13.95], [0.0, 8.92, 14.07], [-2.23, 2.23, 16.25], [0.0, 2.23, 16.25], [-2.23, 4.46, 16.25], [0.0, 4.46, 18.43], [-2.23, 2.23, 18.55], [0.0, 8.92, 21.3], [-2.23, 2.23, 21.43], [-0.06, 8.94, 23.58], [2.16, 8.94, 23.51], [-4.51, 2.29, 23.57], [-2.43, 2.13, 25.66], [0.01, 4.02, 25.93], [-7.14, 4.31, 53.9], [-5.43, 8.6, 53.9], [-2.11, 9.71, 53.54], [2.92, 7.67, 53.54], [-4.06, 10.92, 51.97], [-2.94, 7.57, 51.97], [-4.89, 8.78, 50.45], [-7.69, 4.13, 50.45], [-4.37, 5.24, 50.02], [-1.52, 9.9, 50.02], [-4.86, 8.79, 46.85], [-7.72, 4.12, 46.85], [2.32, 7.48, 46.47], [-1.52, 9.88, 46.47], [-6.28, 6.45, 44.89], [1.52, 5.34, 44.91], [-7.09, 4.31, 43.33], [-5.48, 8.6, 43.32], [-2.14, 9.69, 42.95], [-3.74, 5.44, 42.94], [-7.09, 4.33, 39.72], [-5.49, 8.58, 39.72], [-2.13, 9.71, 39.34], [2.94, 7.65, 39.34], [-4.05, 10.91, 37.76], [-2.94, 7.57, 37.78], [-4.87, 8.77, 36.2], [-7.71, 4.14, 36.19], [-4.37, 5.23, 35.81], [-1.51, 9.9, 35.81], [-4.86, 8.79, 32.61], [-7.69, 4.16, 32.62], [2.36, 7.5, 32.26], [-1.57, 9.89, 32.2], [-6.29, 6.5, 30.65], [1.56, 5.38, 30.67], [-0.38, 6.58, 29.08], [-5.45, 8.63, 29.07], [-2.03, 9.56, 28.6], [-3.8, 5.35, 28.76], [-0.45, 6.54, 53.9], [-3.2, 1.91, 53.9], [0.12, 3.02, 53.54], [-3.77, 5.44, 53.54], [-1.83, 4.23, 51.97], [-0.71, 0.88, 51.97], [-2.66, 2.09, 50.45], [-1.0, 6.36, 50.45], [2.32, 7.47, 50.02], [0.71, 3.21, 50.02], [-2.63, 2.1, 46.85], [-1.03, 6.35, 46.85], [-4.36, 5.25, 46.47], [0.71, 3.19, 46.47], [0.4, 8.68, 44.89], [-5.17, 3.11, 44.91], [-0.41, 6.54, 43.33], [-3.25, 1.91, 43.32], [0.09, 3.0, 42.95], [2.94, 7.67, 42.94], [-0.4, 6.56, 39.72], [-3.26, 1.89, 39.72], [0.09, 3.02, 39.34], [-3.75, 5.42, 39.34], [-1.82, 4.22, 37.76], [-0.71, 0.88, 37.78], [-2.64, 2.08, 36.2], [-1.02, 6.37, 36.19], [2.32, 7.46, 35.81], [0.72, 3.21, 35.81], [-2.65, 2.13, 32.65], [-1.02, 6.36, 32.61], [-4.35, 5.26, 32.24], [0.67, 3.23, 32.23], [0.4, 8.7, 30.7], [-5.21, 3.09, 30.67], [-7.08, 4.35, 29.08], [-3.19, 1.93, 29.18], [0.1, 3.15, 28.74], [3.04, 7.84, 28.87]], "largest_force_eV_per_A": 0.071}, "run_times": ["structure search with the learned potential PET-MAD and D3 (185 atoms): 219 s on 16 vCPUs (AMD EPYC).", "r²SCAN+rVV10 potentials and edges of a bulk crystal in our DFT code, 2 runs (7 to 10 atoms): 9 to 10 s each on 16 vCPUs (AMD EPYC).", "HSE06 band edges of a bulk crystal in our DFT code, 2 runs (7 to 10 atoms): 9 to 20 s each on 16 vCPUs (AMD EPYC, Intel Xeon).", "r²SCAN+rVV10 relaxation of a slab in our DFT code, 3 runs (80 to 185 atoms): 39 to 271 s each on 16 vCPUs (Intel Xeon).", "r²SCAN+rVV10 single point of a slab in our DFT code, 3 runs (80 to 185 atoms): 40 to 240 s each on 16 vCPUs (Intel Xeon)."]}